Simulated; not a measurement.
{"material": "C2/c Cu₆Sn₅(100) on Amm2 BaTiO₃(010)", "family": "metals on semiconductors and insulators", "design": {"substrate": "BaTiO3 Amm2", "film": "Cu6Sn5", "fit": 1}, "method": "One abrupt interface between two stoichiometric slabs in vacuum, at 0 K, with the film strained to the substrate. Indices are on the axes of each space group's standard setting. Each crystal was relaxed beforehand in r²SCAN+rVV10 in VASP. The learned potential PET-MAD ranked its faces and endings, and with D3 chose the arrangement, and but for magnetic metals and some other magnets set the film's thinning and inner displacements and each slab's far face, which DFT holds as they are. r²SCAN+rVV10 in our DFT code (PAW, 480 eV, dipole correction) relaxed up to 6 Å on each side of the interface, and the same atoms of each slab alone, for up to three pairs of endings. The values are those of the pair with the highest work of separation less the cost of its two cuts, which is the potential's less what the bare slabs gain in DFT. Band edges are those of the unstrained bulk crystals in HSE06, plus any spin–orbit shift from r²SCAN in VASP, lined up by the atoms' potentials in each slab's middle, and followed to the interface along any field there.", "check_against_measurements": {"summary": "The barriers were compared with published measurements on 249 pairs, whatever face was measured and with a pair's two barriers related by its measured gap, and were 0.45 eV off for electrons and 0.53 for holes (root mean square), with the largest misses on wide gaps. Their differences between two substrates under one metal beat predicting none, though for electrons only narrowly without the gaps of over 5 eV, but those between two metals on one substrate didn't: they were 0.44 eV off against 0.38, though 70% of those measured at 0.2 eV or more had the right sign. The works were compared with those of 62 pairs, mostly from liquid drops on ceramics or glass and then raised by 28% (the median by which the solid metals' calculated surface energies exceed their liquids' measured surface tensions), and were 0.76 J/m² too high on average, most of all on nitrides, SiC and diamond, and their differences were worse than predicting none (1.04 against 0.54 J/m²). The dipole is unchecked. Where two metals' barriers were calculated to differ by 0.65 eV or more, the measured difference was typically a third of that, so a ranking of metals is the calculation's, and may not hold in real contacts. The 25 electron barriers that were calculated at 0.6 eV or less, with 1.5 eV or more for holes, were 0.5 eV too low on average. About a fifth of the library was added after this comparison: most of its magnets, ordered alloys and semimetals, every crystal of over 24 atoms, and those with Pr, Nd or a noble gas. Eleven electron barriers with those metals, seven of them Cr's, were then 0.77 eV off, or 0.43 without Cr on BN, which was 2.2 eV too low. Three more were stopped unfinished.", "properties": {"electron barrier": {"bar": "missed, with an error in a change of substrate of 0.63 eV, against a bar of 0.40 and 1.31 for predicting no change", "least_change_taken_as_resolved": "0.65 eV"}, "hole barrier": {"bar": "missed, with an error in a change of substrate of 0.80 eV, against a bar of 0.40 and 1.71 for predicting no change", "least_change_taken_as_resolved": "0.8 eV"}}, "failed": {"a barrier's change between two metals on one substrate": "an error of 0.44 eV, against a bar of 0.40 and 0.38 for predicting no change", "work of separation": "an error in a change of 1.04 J/m², against a bar of 0.45 and 0.54 for predicting no change"}}, "known_limit": "Against measurements of liquid metals on crystals with a gap, this method's works of separation did worse than predicting no change. They are those of ideal, clean faces, and can be many times the measured ones, above all on diamond, SiC and nitrides.", "warnings": ["Nothing tests how far the two crystals would react in time, or whether this interface could be grown. Other faces, endings or oxygen contents can give very different values."], "caution": "Some of these results are doubtful; see the notes after them.", "substrate": {"formula": "BaTiO3", "space_group": "Amm2", "lattice_lengths_A": [3.972, 5.668, 5.683], "face": "(010)", "cells_in_the_ending": 1, "outer_planes_before_relaxing": "O, BaTiO at 1.4 Å, O₂ at 2.8 Å (the cut goes through a plane of O₂, and leaves it partly filled, with O)", "on_the_relaxed_bare_face": "each element's outermost atom lies at a depth of 0.0 Å for O, 1.1 Å for Ba and 1.2 Å for Ti", "hse06_gap_eV": 3.52, "r2scan_rvv10_gap_without_spin_orbit_coupling_eV": 2.44, "spin_orbit_coupling_included": true, "bare_ionisation_energy_eV": 6.99, "bare_electron_affinity_eV": 3.48}, "film": {"formula": "Cu6Sn5", "space_group": "C2/c", "lattice_lengths_A": [10.944, 7.237, 9.824], "face": "(100)", "cells_in_the_ending": 1, "outer_planes_before_relaxing": "Cu₂Sn₂, Cu₂Sn₂ at 1.2 Å, Cu₄Sn₂ at 2.3 Å", "on_the_relaxed_bare_face": "each element's outermost atom lies at a depth of 0.0 Å for Sn and 0.4 Å for Cu", "note": "The lattice lengths are the unstrained crystal's, and the bare levels the strained film's.", "bare_work_function_eV": 4.55}, "fit": "1 cell of Cu₆Sn₅(100) on 3 of BaTiO₃(010), with [010] along [10-1], in 67.7 Å² and 171 atoms; the film is strained by −0.5% and −4.3% in the plane and +2.4% along its normal", "values": {"electron_barrier_eV": 0.17, "hole_barrier_eV": 3.35, "work_of_separation_J_per_m2": 0.75, "shortest_distance_across_A": 1.94, "interface_dipole_eV": 0.91}, "standard_errors": {"electron_barrier_eV": 0.2, "hole_barrier_eV": 0.2, "interface_dipole_eV": 0.2}, "definitions": {"electron_barrier_eV": "The substrate's conduction edge less the Fermi level.", "hole_barrier_eV": "The Fermi level less the substrate's valence edge.", "work_of_separation_J_per_m2": "The energy to part the interface into two relaxed slabs, with the film still strained.", "shortest_distance_across_A": "The shortest distance between an atom of the substrate and one of the film.", "interface_dipole_eV": "How far joining raises the film's levels against the substrate's, from where a common vacuum level puts them.", "standard_errors": "Rough allowances for tied endings, a field in a slab, charge in r²SCAN's bands or a semimetal's gap on the k-mesh. They aren't statistical, and leave out the method's own error."}, "search": ["the learned potential PET-MAD, with D3's dispersion, relaxed 48 placings of 3 pairs of endings, and has a work of separation of 0.91 J/m² for this one", "BaTiO₃ ends, before relaxing and in one cell of its face, in O, BaTiO at 1.4 Å, O₂ at 2.8 Å (the cut goes through a plane of O₂, and leaves it partly filled, with O)", "Cu₆Sn₅ ends, before relaxing and in one cell of its face, in Cu₂Sn₂, Cu₂Sn₂ at 1.2 Å, Cu₄Sn₂ at 2.3 Å"], "other_endings": ["in the same DFT with Cu₆Sn₅ ending in Cu₂Sn₂, Cu₂Sn₂ at 1.1 Å, Cu₂Sn₂ at 2.2 Å, which ranks 0.08 J/m² behind: electron barrier 0.13 eV, hole barrier 3.38 eV, dipole +0.83 eV and work of separation 0.68 J/m², with a bare work function of 4.44 eV for Cu₆Sn₅ and Cu–O nearest across (its joined cell's furthest atom, of Sn, moved 0.50 Å; less sure, for charge in r²SCAN's own bands)", "in the same DFT with Cu₆Sn₅ ending in Cu₂Sn₂, Cu₄Sn₂ at 1.2 Å, Cu₂Sn₂ at 2.3 Å, which ranks 0.14 J/m² behind: electron barrier 0.14 eV, hole barrier 3.37 eV, dipole +0.84 eV and work of separation 0.62 J/m², with a bare work function of 4.46 eV for Cu₆Sn₅ and Cu–O nearest across (its joined cell's furthest atom, of Sn, moved 0.36 Å; less sure, for charge in r²SCAN's own bands)"], "bonding": "shortest distance across 1.94 Å (Cu–O, the film's atom first); contacts within 1.17 times their covalent radii and 0.7 Å of both atoms' shortest: Cu–O 3.0 per nm² at 1.94–1.96 Å, Sn–O 3.0 per nm² at 2.18–2.24 Å, Sn–Ti 1.5 per nm² at 3.37 Å, Sn–Ba 4.4 per nm² at 3.48–3.85 Å, Cu–Ba 1.5 per nm² at 3.93 Å", "structure": {"cell_A": [[3.972, 5.683, 0.0], [-7.943, 5.683, 0.0], [0.0, 0.0, 50.4]], "symbols": "O Ba Ti O O O Ba Ti O O O Ba Ti O O O Ba Ti O O O Ba Ti O O O Ba Ti O O O Ba Ti O O O Ba Ti O O O Ba Ti O O O Ba Ti O O O Ba Ti O O O Ba Ti O O O Ba Ti O O O Ba Ti O O O Ba Ti O O O Ba Ti O O O Ba Ti O O O Ba Ti O O O Ba Ti O O O Ba Ti O O O Ba Ti O O Sn Sn Cu Cu Sn Sn Cu Cu Cu Cu Cu Cu Sn Sn Cu Cu Sn Sn Cu Cu Sn Sn Sn Sn Cu Cu Sn Sn Cu Cu Cu Cu Cu Cu Sn Sn Cu Cu Sn Sn Cu Cu Sn Sn Sn Sn Cu Cu Sn Sn Cu Cu Cu Cu Cu Cu Sn Sn Cu Cu Sn Sn Cu Cu Sn Sn", "substrate_atoms": 105, "positions_from_the_learned_potential_A": [[-1.99, 7.1, 6.89], [-3.97, 5.69, 7.95], [-1.98, 8.31, 8.14], [-3.98, 8.7, 8.05], [-1.99, 7.2, 9.56], [-5.96, 4.43, 9.44], [-3.97, 8.54, 10.94], [-5.95, 5.6, 10.88], [-3.97, 5.75, 10.89], [-5.96, 4.35, 12.3], [-1.99, 7.2, 12.35], [-3.97, 5.69, 13.74], [-1.99, 8.47, 13.74], [-3.97, 8.6, 13.74], [-1.99, 7.2, 15.13], [-5.96, 4.35, 15.18], [-3.97, 8.53, 16.57], [-5.96, 5.62, 16.57], [-3.97, 5.76, 16.57], [-5.96, 4.35, 17.97], [-1.99, 7.2, 18.01], [-3.97, 5.69, 19.41], [-1.99, 8.47, 19.41], [-3.97, 8.6, 19.41], [-1.98, 7.22, 20.86], [-5.94, 4.37, 20.9], [-3.98, 8.57, 22.21], [-6.0, 5.73, 22.16], [-3.95, 5.79, 22.32], [-5.94, 4.41, 23.72], [-1.95, 7.15, 23.88], [-3.99, 5.78, 25.18], [-2.05, 8.73, 24.92], [-3.95, 8.62, 25.02], [-1.92, 9.53, 26.61], [-5.96, 7.1, 6.89], [0.0, 0.01, 7.95], [-5.95, 8.31, 8.14], [-0.0, 3.01, 8.05], [-5.96, 7.2, 9.56], [1.98, 4.43, 9.44], [0.0, 2.85, 10.94], [1.99, 5.6, 10.88], [-0.0, 0.06, 10.89], [1.99, 4.35, 12.3], [-5.96, 7.2, 12.35], [0.0, 0.01, 13.74], [-5.96, 8.47, 13.74], [0.0, 2.92, 13.74], [-5.96, 7.2, 15.13], [1.99, 4.35, 15.18], [0.0, 2.85, 16.57], [1.99, 5.62, 16.57], [0.0, 0.08, 16.57], [1.99, 4.35, 17.97], [-5.96, 7.2, 18.01], [0.0, 0.01, 19.41], [-5.96, 8.47, 19.41], [0.0, 2.92, 19.41], [-5.95, 7.17, 20.83], [1.99, 4.33, 20.9], [-0.02, 2.89, 22.21], [1.95, 5.63, 22.25], [0.04, 0.07, 22.27], [2.01, 4.43, 23.72], [-5.97, 7.23, 23.62], [-0.01, 0.09, 25.18], [-6.01, 8.43, 25.0], [0.03, 3.02, 25.05], [-5.96, 7.15, 26.3], [1.98, 7.1, 6.89], [0.0, 5.69, 7.95], [-1.98, 2.63, 8.14], [-3.98, 3.01, 8.05], [-1.99, 1.51, 9.56], [-1.99, 4.43, 9.44], [-3.97, 2.85, 10.94], [-1.98, 5.6, 10.88], [-0.0, 5.75, 10.89], [-1.99, 4.35, 12.3], [-1.99, 1.51, 12.35], [0.0, 5.69, 13.74], [-1.99, 2.78, 13.74], [-3.97, 2.92, 13.74], [-1.99, 1.51, 15.13], [-1.99, 4.35, 15.18], [-3.97, 2.85, 16.57], [-1.99, 5.62, 16.57], [-0.0, 5.76, 16.57], [-1.99, 4.35, 17.97], [-1.99, 1.51, 18.01], [0.0, 5.69, 19.41], [-1.99, 2.78, 19.41], [-3.97, 2.92, 19.41], [-1.98, 1.51, 20.82], [-1.99, 4.37, 20.93], [-3.98, 2.87, 22.21], [-2.03, 5.64, 22.3], [0.03, 5.77, 22.29], [-1.97, 4.42, 23.75], [-1.95, 1.51, 23.64], [0.04, 5.73, 25.1], [-2.01, 2.72, 24.99], [-3.91, 2.98, 25.02], [-2.0, 1.57, 26.37], [-0.22, 0.3, 43.51], [-1.18, 7.5, 43.49], [1.24, 6.57, 43.17], [-2.53, 9.68, 43.16], [-4.46, 5.54, 42.52], [0.53, 4.11, 42.53], [-6.3, 7.48, 42.23], [-1.91, 5.22, 42.23], [2.39, 5.82, 41.09], [-1.45, 8.86, 41.09], [-0.13, 6.43, 41.04], [-6.83, 5.39, 41.05], [-2.74, 2.89, 41.45], [-4.41, 9.05, 41.42], [-0.95, 4.26, 40.03], [-5.08, 6.88, 40.02], [-2.5, 6.62, 39.98], [0.15, 1.9, 39.97], [-4.38, 10.75, 39.01], [-0.34, 8.0, 39.03], [1.0, 5.67, 38.79], [-5.72, 4.55, 38.8], [-5.37, 8.55, 37.99], [-2.6, 4.01, 37.98], [0.01, 3.45, 37.77], [-3.99, 6.25, 37.77], [-1.87, 7.69, 36.84], [-0.62, 0.95, 36.84], [-3.47, 9.95, 36.77], [0.72, 7.39, 36.78], [1.12, 2.62, 35.64], [-2.85, 5.47, 35.64], [-1.51, 3.11, 35.64], [-4.19, 7.82, 35.64], [-0.07, 5.19, 35.64], [-5.64, 5.75, 35.63], [1.73, 6.66, 34.5], [-2.45, 9.22, 34.49], [-3.83, 3.24, 34.44], [2.86, 4.3, 34.43], [-5.72, 7.48, 33.51], [-1.71, 4.68, 33.51], [-0.33, 2.38, 33.28], [-3.1, 6.92, 33.29], [-6.69, 5.26, 32.43], [0.04, 6.38, 32.46], [2.66, 5.83, 32.25], [-1.37, 8.6, 32.23], [-3.22, 4.35, 31.29], [2.06, 3.35, 31.36], [-4.75, 6.67, 31.28], [-0.64, 4.11, 31.27], [-4.17, 10.74, 30.11], [-0.26, 7.7, 30.12], [1.1, 5.49, 30.12], [-5.56, 4.54, 30.16], [-1.38, 1.86, 30.13], [-2.95, 8.08, 29.97], [0.43, 3.29, 29.2], [-3.8, 5.88, 29.05], [-1.2, 5.45, 28.68], [-6.18, 6.91, 28.47], [-3.05, 10.03, 28.13], [1.02, 6.96, 28.05], [2.3, 4.46, 27.9], [-4.15, 3.59, 27.96]], "relaxed_positions_A": [[-1.99, 7.1, 6.89], [-3.97, 5.69, 7.95], [-1.98, 8.31, 8.14], [-3.98, 8.7, 8.05], [-1.99, 7.2, 9.56], [-5.96, 4.43, 9.44], [-3.97, 8.54, 10.94], [-5.95, 5.6, 10.88], [-3.97, 5.75, 10.89], [-5.96, 4.35, 12.3], [-1.99, 7.2, 12.35], [-3.97, 5.69, 13.74], [-1.99, 8.47, 13.74], [-3.97, 8.6, 13.74], [-1.99, 7.2, 15.13], [-5.96, 4.35, 15.18], [-3.97, 8.53, 16.57], [-5.96, 5.62, 16.57], [-3.97, 5.76, 16.57], [-5.96, 4.35, 17.97], [-1.99, 7.2, 18.01], [-3.97, 5.69, 19.41], [-1.99, 8.47, 19.41], [-3.97, 8.6, 19.41], [-1.99, 7.2, 20.85], [-5.95, 4.36, 20.87], [-3.96, 8.57, 22.22], [-5.94, 5.73, 22.16], [-3.99, 5.77, 22.29], [-5.96, 4.4, 23.7], [-1.99, 7.14, 23.83], [-3.98, 5.79, 25.16], [-1.96, 8.72, 24.91], [-4.0, 8.6, 25.0], [-1.97, 9.55, 26.59], [-5.96, 7.1, 6.89], [0.0, 0.01, 7.95], [-5.95, 8.31, 8.14], [-0.0, 3.01, 8.05], [-5.96, 7.2, 9.56], [1.98, 4.43, 9.44], [0.0, 2.85, 10.94], [1.99, 5.6, 10.88], [-0.0, 0.06, 10.89], [1.99, 4.35, 12.3], [-5.96, 7.2, 12.35], [0.0, 0.01, 13.74], [-5.96, 8.47, 13.74], [0.0, 2.92, 13.74], [-5.96, 7.2, 15.13], [1.99, 4.35, 15.18], [0.0, 2.85, 16.57], [1.99, 5.62, 16.57], [0.0, 0.08, 16.57], [1.99, 4.35, 17.97], [-5.96, 7.2, 18.01], [0.0, 0.01, 19.41], [-5.96, 8.47, 19.41], [0.0, 2.92, 19.41], [-5.96, 7.16, 20.82], [1.98, 4.32, 20.88], [-0.01, 2.89, 22.22], [2.02, 5.64, 22.23], [-0.01, 0.06, 22.26], [1.98, 4.41, 23.72], [-5.99, 7.2, 23.6], [0.01, 0.06, 25.17], [-5.94, 8.44, 24.98], [-0.03, 2.99, 25.03], [-5.98, 7.17, 26.3], [1.98, 7.1, 6.89], [0.0, 5.69, 7.95], [-1.98, 2.63, 8.14], [-3.98, 3.01, 8.05], [-1.99, 1.51, 9.56], [-1.99, 4.43, 9.44], [-3.97, 2.85, 10.94], [-1.98, 5.6, 10.88], [-0.0, 5.75, 10.89], [-1.99, 4.35, 12.3], [-1.99, 1.51, 12.35], [0.0, 5.69, 13.74], [-1.99, 2.78, 13.74], [-3.97, 2.92, 13.74], [-1.99, 1.51, 15.13], [-1.99, 4.35, 15.18], [-3.97, 2.85, 16.57], [-1.99, 5.62, 16.57], [0.0, 5.76, 16.57], [-1.99, 4.35, 17.97], [-1.99, 1.51, 18.01], [0.0, 5.69, 19.41], [-1.99, 2.78, 19.41], [-3.97, 2.92, 19.41], [-1.99, 1.49, 20.81], [-2.0, 4.35, 20.91], [-3.96, 2.87, 22.21], [-1.98, 5.66, 22.28], [-0.02, 5.75, 22.29], [-2.02, 4.4, 23.76], [-1.97, 1.5, 23.62], [0.04, 5.71, 25.07], [-1.96, 2.71, 24.97], [-3.98, 2.94, 25.01], [-2.05, 1.55, 26.35], [-0.2, 0.3, 43.55], [-1.15, 7.5, 43.54], [1.27, 6.57, 43.21], [-2.51, 9.68, 43.21], [-4.43, 5.55, 42.56], [0.55, 4.11, 42.58], [-6.28, 7.48, 42.27], [-1.89, 5.22, 42.27], [2.42, 5.82, 41.13], [-1.43, 8.86, 41.13], [-0.11, 6.43, 41.09], [-6.81, 5.39, 41.09], [-2.72, 2.89, 41.5], [-4.38, 9.05, 41.46], [-0.92, 4.26, 40.08], [-5.06, 6.88, 40.07], [-2.48, 6.62, 40.02], [0.17, 1.9, 40.01], [-4.36, 10.75, 39.06], [-0.31, 8.0, 39.07], [1.02, 5.67, 38.84], [-5.7, 4.55, 38.85], [-5.35, 8.55, 38.04], [-2.58, 4.01, 38.03], [0.04, 3.45, 37.81], [-3.97, 6.25, 37.81], [-1.85, 7.69, 36.88], [-0.6, 0.95, 36.89], [-3.44, 9.95, 36.82], [0.74, 7.39, 36.83], [1.14, 2.63, 35.68], [-2.83, 5.47, 35.68], [-1.49, 3.11, 35.68], [-4.17, 7.82, 35.68], [-0.05, 5.19, 35.69], [-5.61, 5.75, 35.67], [1.76, 6.67, 34.54], [-2.43, 9.22, 34.54], [-3.81, 3.24, 34.48], [2.89, 4.3, 34.48], [-5.69, 7.49, 33.55], [-1.69, 4.68, 33.55], [-0.31, 2.38, 33.33], [-3.08, 6.92, 33.33], [-6.65, 5.25, 32.49], [0.05, 6.4, 32.51], [2.67, 5.85, 32.29], [-1.36, 8.61, 32.27], [-3.19, 4.37, 31.3], [2.09, 3.35, 31.4], [-4.72, 6.68, 31.34], [-0.6, 4.12, 31.33], [-4.15, 10.77, 30.16], [-0.21, 7.76, 30.16], [1.13, 5.5, 30.15], [-5.54, 4.58, 30.17], [-1.41, 1.9, 30.14], [-2.97, 8.13, 30.0], [0.45, 3.29, 29.23], [-3.77, 5.91, 29.08], [-1.16, 5.52, 28.64], [-6.17, 6.88, 28.45], [-3.07, 10.04, 28.14], [1.01, 6.98, 28.05], [2.3, 4.4, 27.9], [-4.17, 3.61, 27.94]], "largest_force_eV_per_A": 0.061}, "notes_on_the_results": {"warnings": ["BaTiO₃'s bare levels, and so the dipole, are those of its partly filled plane, and may be far from a real surface's. So may the line-up, where the crystals hardly bond.", "The Fermi level has reached r²SCAN's own conduction band, whose carriers hold it back, so the barriers are less sure. The edges are read just behind the relaxed atoms.", "The joined cell has rearranged, moving an atom of O in BaTiO₃ by 2.4 Å, and another search could end elsewhere."]}, "run_times": ["structure search with the learned potential PET-MAD and D3 (171 atoms): 492 s on 16 vCPUs (AMD EPYC).", "r²SCAN+rVV10 potentials and edges of a bulk crystal in our DFT code (5 atoms): 17 s on 16 vCPUs (Intel Xeon).", "HSE06 band edges of a bulk crystal in our DFT code (5 atoms): 19 s on 16 vCPUs (Intel Xeon).", "r²SCAN+rVV10 relaxation of a slab in our DFT code, 7 runs (66 to 171 atoms): 80 to 915 s each on 16 vCPUs (Intel Xeon).", "r²SCAN+rVV10 single point of a slab in our DFT code, 3 runs (171 atoms): 602 to 748 s each on 60 vCPUs (Intel Xeon).", "r²SCAN+rVV10 single point of a slab in our DFT code, 4 runs (66 to 105 atoms): 131 to 385 s each on 16 vCPUs (AMD EPYC, Intel Xeon)."]}